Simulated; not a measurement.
{"title": "Ordered monolayers of R–Si(OH)₃ (R = octadecyl) on hydroxylated monoclinic ZrO₂(-111), with 4.5 bridging OH per nm²", "method": "Plane-wave PAW DFT in VASP 6.6.1, at 0 K with no vibrations. rev-vdW-DF2 relaxed the structures, and r²SCAN+rVV10, optB88-vdW and BEEF-vdW are single points on those. The three vdW-DFs use VASP's recommended PAW datasets at 500 eV, and r²SCAN+rVV10 harder ones at 600 eV. The single points have real-space projectors, a dipole correction and on a metal a finer mesh of k-points than the relaxations. Smearing is Gaussian, of 0.15 eV on a metal and otherwise 0.03, and energies are extrapolated to none. At each density, rigid molecules with extended chains were packed from random starts, the learned potential PET-MAD-S with D3 relaxed and varied the best of those, and DFT relaxed the lowest few. The free molecule is the lowest of up to four conformers, with its chain extended.", "known_errors": "This kind of calculation missed our marks against measured monolayers, each of which was compared at its measured density, or else at the one with the lowest energy per molecule. For 33 layers the change of work function was off by 0.5 to 0.6 eV (69 to 87%, by the functional), mostly too negative, which is about as poor as guessing one value. Only 8 of those were measured from a clean face, and there rev-vdW-DF2 was off by 0.4 eV (56%). The tilts of 22 were off by 23° (109%), mostly too large. The thicknesses of 13 were off by 18%, and the densities of 18 by 19%, both mostly too small. The energies are unchecked. A second, harder search of 55 random layers found a packing over 0.1 eV lower for 3 of them, by up to 0.3 eV (16%). It moved their changes of work function, which depend strongly on the packing, by about 0.14 eV (12%) on average, and by up to 1.6 eV. Finer k-points moved 16 layers' energies by at most 0.02 eV (0.3% on average). The layer is a perfect crystal with at most three molecules in its cell, on a flat face. So small a cell can space the heads unevenly, which overstates a layer's crowding. A real layer has disordered chains, domains and pinholes, and may rebuild the face, as thiolates do on Cu, Ag and Au by binding adatoms. The search started from the stated form of the head, with acidic protons free to move, so another form may be lower. No barrier to forming the layer, or to its falling apart, was calculated. The energies leave out the entropy that a gas loses on binding, and any solvent, so they don't by themselves say which density forms. Its silanols aren't condensed with each other, as a real silane layer's partly are.", "face": {"name": "hydroxylated monoclinic ZrO₂(-111), with 4.5 bridging OH per nm²", "made": "The slab was cut from the bulk crystal, with 3 trilayers, of which the lowest is held. Water was split on it, at places that were sought with the learned potential PET-MAD and ranked in r²SCAN+rVV10. Its back has the same ending, which is held too. It keeps the lattice constants of r²SCAN+rVV10, and was relaxed again in each layer's own cell.", "caveat": "Every OH bridges two Zr, whereas half of those on the like face of HfO₂ are terminal, so the two differ in their sites as well as their cation."}, "molecule": {"formula": "C₁₈H₄₀O₃Si", "smiles": "O[Si](O)(O)CCCCCCCCCCCCCCCCCC", "R": "octadecyl"}, "equation": "O–H* + R–Si(OH)₃ → O–Si(OH)₂R* + H₂O", "notation": "* marks what is on the face, and a negative energy is downhill from the clean face and the gas. A tilt is from the face's normal, and the thickness runs from the clean face's highest atom to each molecule's highest, both other than H, and is averaged over the cell's molecules. The change of work function is that of the vacuum level over the face, against that under the slab. It leaves out band bending.", "layers": [{"molecules_per_nm²": 4.51, "area_per_molecule_Å²": 22.2, "molecules_in_the_cell": 2, "k_points": "3×3", "energy_of_the_equation_per_molecule_eV": {"rev-vdW-DF2": -2.43, "r²SCAN+rVV10": -2.55, "optB88-vdW": -3.12, "BEEF-vdW": -1.42}, "energy_per_area_in_rev-vdW-DF2_eV_per_nm²": -11.0, "change_of_work_function_eV": {"rev-vdW-DF2": 0.72, "r²SCAN+rVV10": 0.84, "optB88-vdW": 0.74, "BEEF-vdW": 0.78}, "tilt_of_each_tail_degrees": [40, 40], "thickness_Å": 19.4, "gauche_bonds_within_the_cell's_tails": 0, "each_molecule's_bonds_to_the_face_Å": ["Si–O 1.68", "Si–O 1.68, Si–O 1.91, O–Zr 2.24, O–Zr 2.29"], "packings_relaxed_with_the_potential": 80, "DFT's_other_packings_above_it_eV_per_molecule": [0.0, 0.17], "notes_on_the_results": {"doubts": ["One of the face's O has moved by 1.6 Å under the layer, and the values include that change of the face."]}}, {"molecules_per_nm²": 2.25, "area_per_molecule_Å²": 44.3, "molecules_in_the_cell": 1, "k_points": "3×3", "energy_of_the_equation_per_molecule_eV": {"rev-vdW-DF2": -2.83, "r²SCAN+rVV10": -2.96, "optB88-vdW": -3.5, "BEEF-vdW": -2.21}, "energy_per_area_in_rev-vdW-DF2_eV_per_nm²": -6.4, "change_of_work_function_eV": {"rev-vdW-DF2": -0.65, "r²SCAN+rVV10": -0.61, "optB88-vdW": -0.65, "BEEF-vdW": -0.61}, "tilt_of_each_tail_degrees": [67], "thickness_Å": 10.7, "gauche_bonds_within_the_cell's_tails": 0, "each_molecule's_bonds_to_the_face_Å": ["Si–O 1.64, O–Zr 2.22, O–Zr 2.90"], "packings_relaxed_with_the_potential": 80, "DFT's_other_packings_above_it_eV_per_molecule": [0.08, 0.22], "doubts": ["Some of these results are doubtful; see the notes after them."], "notes_on_the_results": {"doubts": ["Protons moved as it relaxed. In each cell the molecules have given 1 to the face, where by the equation they give none. The values are of the relaxed structure.", "Protons have made water of 1 of the face's own O in each cell, which stays in the layer.", "One of the face's O has moved by 0.9 Å under the layer, and the values include that change of the face."]}}], "between_the_densities": {"molecules_per_nm²_with_the_lowest_energy_per_molecule": {"rev-vdW-DF2": 2.25, "r²SCAN+rVV10": 2.25, "optB88-vdW": 2.25, "BEEF-vdW": 2.25}, "one_density_is_within_0.05_eV_of_the_lowest_in_every_method": true, "energy_of_each_added_molecule_eV": {"from 2.25 to 4.51 per nm²": {"rev-vdW-DF2": -2.0, "r²SCAN+rVV10": -2.1, "optB88-vdW": -2.7, "BEEF-vdW": -0.6}}, "note": "An added molecule's energy is a small difference between two layers, which magnifies their errors several times."}, "structure_of_one_layer": {"molecules_per_nm²": 4.51, "cell_Å": [[6.32, 3.705, 0.0], [-5.65, 3.705, 0.0], [0.0, 0.0, 54.0]], "atoms_Å": ["O -0.31 2.76 1.40 held", "H 0.14 2.00 1.00 held", "O -4.02 3.33 1.66 held", "H 1.79 6.41 1.13 held", "O 5.01 4.13 2.31 held", "O 2.50 4.40 2.56 held", "O -1.50 4.38 2.63 held", "Zr -2.29 2.35 2.65 held", "Zr 3.74 2.63 3.04 held", "Zr 0.57 3.81 3.10 held", "O 1.75 2.01 3.18 held", "Zr 0.50 0.40 3.40 held", "O 0.24 5.85 3.74 held", "O -0.66 2.23 4.03 held", "O -3.40 3.07 4.24 held", "O 3.79 2.99 5.00", "O 1.03 3.89 5.33", "O 0.24 0.31 5.55", "Zr -0.11 5.74 5.87", "O -1.40 4.16 6.10", "Zr -0.27 2.33 6.19", "Zr -3.35 3.54 6.28", "O -2.24 1.73 6.41", "Zr 2.79 3.84 6.60", "O 1.80 1.85 6.90", "O 1.63 5.69 7.11", "O 4.57 2.95 7.46", "O -0.25 2.67 8.25", "O -3.06 3.59 8.50", "O 2.46 3.75 8.71", "Zr 1.49 1.73 9.07", "O 0.23 0.15 9.50", "Zr 2.00 5.74 9.28", "Zr 4.52 3.26 9.50", "Zr -1.26 3.61 9.85", "O -2.30 1.62 10.04", "O 0.07 5.17 9.62", "O -2.36 5.41 10.07", "O 0.66 2.60 10.86", "O -1.92 3.27 11.77", "Si 1.02 2.16 12.44", "O 2.64 1.93 12.74", "O 0.43 0.60 12.66", "C 0.45 3.51 13.61", "C 0.50 3.40 15.14", "C -0.18 4.64 15.76", "C -0.25 4.71 17.29", "C -1.01 5.96 17.76", "C -1.12 6.14 19.28", "C -1.89 7.40 19.69", "C -2.01 7.59 21.21", "C -2.79 8.85 21.61", "C -2.91 9.04 23.13", "C -3.68 10.30 23.53", "C -3.80 10.48 25.05", "C -4.57 11.74 25.46", "C -4.69 11.93 26.97", "C -5.46 13.20 27.37", "C -5.58 13.41 28.88", "C -6.35 14.68 29.25", "C -6.48 14.90 30.75", "H 3.03 1.07 12.41", "H -0.50 0.39 12.40", "H 1.02 4.40 13.28", "H -0.59 3.73 13.32", "H 1.55 3.33 15.50", "H -0.00 2.48 15.49", "H -1.21 4.69 15.36", "H 0.32 5.54 15.38", "H -0.75 3.81 17.69", "H 0.77 4.71 17.72", "H -2.03 5.95 17.33", "H -0.52 6.86 17.33", "H -0.11 6.17 19.73", "H -1.61 5.25 19.72", "H -1.40 8.29 19.25", "H -2.90 7.36 19.25", "H -2.50 6.70 21.65", "H -1.00 7.63 21.66", "H -3.80 8.81 21.17", "H -2.30 9.74 21.17", "H -1.90 9.07 23.57", "H -3.40 8.15 23.57", "H -3.19 11.19 23.09", "H -4.70 10.27 23.09", "H -4.29 9.59 25.49", "H -2.79 10.52 25.49", "H -5.59 11.70 25.02", "H -4.09 12.63 25.01", "H -3.67 11.97 27.41", "H -5.18 11.05 27.42", "H -4.96 14.08 26.92", "H -6.47 13.16 26.92", "H -6.08 12.53 29.34", "H -4.57 13.44 29.33", "H -5.85 15.55 28.79", "H -7.35 14.64 28.79", "H -5.49 14.99 31.23", "H -7.04 15.83 30.97", "H -7.01 14.07 31.24", "Si -2.60 1.74 11.93", "O -2.06 0.03 11.72", "O -4.26 1.99 11.51", "C -2.61 1.52 13.81", "C -3.26 2.65 14.60", "C -3.21 2.50 16.12", "C -3.91 3.69 16.77", "C -3.94 3.71 18.29", "C -4.68 4.94 18.80", "C -4.77 5.07 20.31", "C -5.54 6.32 20.73", "C -5.65 6.50 22.24", "C -6.42 7.76 22.63", "C -6.54 7.95 24.14", "C -7.32 9.21 24.54", "C -7.43 9.39 26.05", "C -8.20 10.65 26.46", "C -8.31 10.84 27.97", "C -9.07 12.10 28.37", "C -9.18 12.29 29.89", "C -9.94 13.56 30.28", "H -2.58 -0.65 12.27", "H -4.65 2.77 12.01", "H -3.11 0.56 14.06", "H -1.57 1.40 14.14", "H -4.32 2.76 14.31", "H -2.80 3.62 14.34", "H -2.16 2.44 16.46", "H -3.69 1.55 16.43", "H -3.44 4.62 16.40", "H -4.95 3.73 16.39", "H -2.90 3.71 18.69", "H -4.41 2.79 18.68", "H -5.71 4.93 18.37", "H -4.20 5.85 18.38", "H -5.26 4.17 20.74", "H -3.75 5.10 20.74", "H -5.05 7.21 20.29", "H -6.55 6.29 20.29", "H -4.64 6.54 22.69", "H -6.14 5.61 22.68", "H -7.43 7.72 22.18", "H -5.93 8.65 22.19", "H -7.04 7.06 24.59", "H -5.53 7.98 24.59", "H -6.83 10.10 24.09", "H -8.33 9.17 24.09", "H -6.41 9.43 26.49", "H -7.92 8.51 26.49", "H -9.21 10.62 26.02", "H -7.71 11.54 26.01", "H -8.80 9.95 28.42", "H -7.29 10.87 28.41", "H -8.58 12.98 27.93", "H -10.09 12.07 27.93", "H -9.68 11.40 30.33", "H -8.16 12.31 30.32", "H -10.96 13.55 29.88", "H -10.01 13.66 31.38", "H -9.44 14.46 29.89"]}, "run_times": ["rev-vdW-DF2 relaxation of a molecule in VASP, with the learned potential PET-MAD-S choosing the steps, 2 runs (62 atoms): 624 to 1,097 s each on 32 vCPUs (AMD EPYC, Intel Xeon).", "single points of a molecule in VASP, in rev-vdW-DF2, optB88-vdW, BEEF-vdW (62 atoms): 635 s on 32 vCPUs (AMD EPYC).", "single points of a molecule in VASP, in r²SCAN+rVV10 (62 atoms): 420 s on 32 vCPUs (AMD EPYC).", "rev-vdW-DF2 relaxation of a molecule in VASP, with the learned potential PET-MAD-S choosing the steps (3 atoms): 206 s on 8 vCPUs (AMD EPYC).", "single points of a molecule in VASP, in rev-vdW-DF2, optB88-vdW, BEEF-vdW (3 atoms): 410 s on 8 vCPUs (AMD EPYC).", "single points of a molecule in VASP, in r²SCAN+rVV10 (3 atoms): 295 s on 8 vCPUs (AMD EPYC).", "search over packings with the learned potential PET-MAD-S and D3 (160 atoms): 1,201 s on 32 vCPUs (Intel Xeon).", "rev-vdW-DF2 relaxation in VASP, with the learned potential PET-MAD-S choosing the steps, 6 runs (101 to 160 atoms): 917 to 7,323 s each on 32 vCPUs (AMD EPYC, Intel Xeon).", "rev-vdW-DF2 relaxation in VASP, with the learned potential PET-MAD-S choosing the steps, 3 runs (42 atoms): 916 to 2,139 s each on 16 vCPUs (AMD EPYC, Intel Xeon).", "single points in VASP, in rev-vdW-DF2, optB88-vdW, BEEF-vdW, 2 runs (101 to 160 atoms): 555 to 1,101 s each on 32 vCPUs (AMD EPYC).", "single points in VASP, in r²SCAN+rVV10, 3 runs (42 to 160 atoms): 1,100 to 1,691 s each on 32 vCPUs (AMD EPYC, Intel Xeon).", "single points in VASP, in rev-vdW-DF2, with spin, 2 runs (101 to 160 atoms): 758 to 859 s each on 32 vCPUs (AMD EPYC, Intel Xeon).", "single points in VASP, in rev-vdW-DF2, optB88-vdW, BEEF-vdW (42 atoms): 864 s on 16 vCPUs (Intel Xeon).", "search over packings with the learned potential PET-MAD-S and D3 (101 atoms): 517 s on 16 vCPUs (Intel Xeon)."]}